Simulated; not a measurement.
{"formula": "Sr2MnN3", "space_group": "P-1", "property": "altermagnetism and spin splitting", "method": {"name": "r²SCAN", "program": "dft", "known_error": "Its classing of a given order agreed with a second analysis for all 137 antiferromagnets in our tests, so it is as sure as the calculated order and structure."}, "notes": ["The remaining notes are on the crystal's structure and ground state.", "r²SCAN can choose the wrong magnetic order, or give one to a crystal that really has none."], "caution": "The crystal's structure or ground state is in some doubt; see the notes after the results.", "structure": {"cell": {"a": 5.662, "b": 5.952, "c": 6.641, "alpha": 73.13, "beta": 68.42, "gamma": 64.2}, "sites": [["Sr", "2i", 0.0807, 0.1885, 0.1619], ["Sr", "2i", 0.3418, 0.5566, 0.301], ["Mn", "2i", 0.3632, 0.0587, 0.6805], ["N", "2i", 0.1488, 0.3604, 0.7368], ["N", "2i", 0.3054, 0.9285, 0.4904], ["N", "2i", 0.3846, 0.8373, 0.9109]], "relaxed_in": "r²SCAN", "starting_structure": "a guess, made by putting other elements into another crystal's structure, and relaxing or resizing it with learned potentials"}, "values": {"is_altermagnet": false, "largest_spin_moment_within_a_sphere_μB": 1.15}, "ground_state": {"method": "r²SCAN", "program": "dft", "energy_above_hull_meV_per_atom": 0, "magnetic_order": "antiferromagnetic"}, "notes_on_the_results": {"notes": ["In the calculated order, spins are opposed in all of the Mn–Mn pairs at 2.44 Å. The real crystal's pattern can be another.", "It isn't an altermagnet, since an inversion takes one spin's atoms to the other's, which makes the two spins' bands the same at every k-point. None of the orders that were searched is one.", "The remaining notes are on the crystal's structure and ground state.", "Without a U, the gap in r²SCAN of a compound with moments on an open d shell can be several times too narrow."]}}